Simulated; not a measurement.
{"material": "P-4m2 HgCdTe₂(100) [zincblende (110)] on P-4m2 Si₃Ge(112) [diamond structure (110)]", "family": "junctions of semiconductors and insulators", "design": {"substrate": "Si3Ge", "film": "HgCdTe2", "fit": 1}, "method": "One abrupt interface between two stoichiometric slabs in vacuum, at 0 K, with the film strained to the substrate. Indices are on the axes of each space group's standard setting. Each crystal was relaxed beforehand in r²SCAN+rVV10 in VASP. The learned potential PET-MAD ranked its faces and endings, and with D3 chose the arrangement, and but for magnetic metals and some other magnets set the film's thinning and inner displacements and each slab's far face, which DFT holds as they are. r²SCAN+rVV10 in our DFT code (PAW, 480 eV, dipole correction) relaxed up to 6 Å on each side of the interface, and the same atoms of each slab alone, for up to three pairs of endings. The values are those of the pair with the highest work of separation less the cost of its two cuts, which is the potential's less what the bare slabs gain in DFT. Band edges are those of the unstrained bulk crystals in HSE06, plus any spin–orbit shift from r²SCAN in VASP, lined up by the atoms' potentials in each slab's middle, and followed to the interface along any field there.", "check_against_measurements": {"summary": "The valence offsets were compared with published measurements on 103 pairs, whatever face was measured, and the conduction offsets on 40, many of them derived from measured gaps. They were 0.91 and 0.93 eV off (root mean square). Half of the valence offsets were within 0.38 eV, but 19 missed by over 1 eV, and the worst by 3.9 eV. Sorted afterwards, those with a face that is said to be made neutral by a partly filled plane, or with a warning of a field, did no better than predicting no change, and those with a gap of over 6 eV were about 1.2 eV off. The work and the dipole are unchecked. About a fifth of the library was added after this comparison: most of its magnets, ordered alloys and semimetals, every crystal of over 24 atoms, and those with Pr, Nd or a noble gas.", "properties": {"valence offset": {"bar": "missed, with a mean error in a change of 0.92 eV, against a bar of 0.35 and 1.76 for predicting no change", "least_change_taken_as_resolved": "0.95 eV"}, "conduction offset": {"bar": "missed, with a mean error in a change of 0.70 eV, against a bar of 0.35 and 1.42 for predicting no change", "least_change_taken_as_resolved": "0.95 eV"}}}, "warnings": ["Spin–orbit coupling may close or invert HgCdTe₂'s gap, which these edges don't allow for, so they may be out by a few tenths of an eV.", "Under this face, HgCdTe₂'s ordered cell has planes with unlike shares of Hg and Cd, where a random alloy's are alike. So its bare levels and the values belong to this ordering and ending, and needn't be the alloy's.", "Si₃Ge is a small ordered cell, which stands for a crystal whose mixed atoms are usually disordered. Its gap and band edges may differ from a random one's by a few tenths of an eV.", "HgCdTe₂ is a small ordered cell, which stands for a crystal whose mixed atoms are usually disordered. Its gap and band edges may differ from a random one's by a few tenths of an eV.", "Nothing tests how far the two crystals would react in time, or whether this interface could be grown. Other faces, endings or oxygen contents can give very different values."], "caution": "Some of these results are doubtful; see the notes after them.", "substrate": {"formula": "Si3Ge", "space_group": "P-4m2", "lattice_lengths_A": [3.868, 3.868, 5.496], "face": "(112)", "cells_in_the_ending": 1, "outer_planes_before_relaxing": "Si₃Ge, Si₃Ge at 2.0 Å", "on_the_relaxed_bare_face": "each element's outermost atom lies at a depth of 0.0 Å for Ge and 0.3 Å for Si", "hse06_gap_eV": 0.82, "r2scan_rvv10_gap_without_spin_orbit_coupling_eV": 0.47, "spin_orbit_coupling_included": true, "bare_ionisation_energy_eV": 5.23, "bare_electron_affinity_eV": 4.41}, "film": {"formula": "HgCdTe2", "space_group": "P-4m2", "lattice_lengths_A": [4.609, 4.609, 6.555], "face": "(100)", "cells_in_the_ending": 1, "outer_planes_before_relaxing": "HgTe, CdTe at 2.3 Å", "on_the_relaxed_bare_face": "each element's outermost atom lies at a depth of 0.0 Å for Te, 0.9 Å for Hg and 2.5 Å for Cd", "note": "The lattice lengths are the unstrained crystal's, and the bare levels the strained film's.", "hse06_gap_eV": 0.43, "r2scan_rvv10_gap_without_spin_orbit_coupling_eV": 0.29, "spin_orbit_coupling_included": true, "bare_ionisation_energy_eV": 5.16, "bare_electron_affinity_eV": 4.73}, "fit": "3 cells of HgCdTe₂(100) on 2 of Si₃Ge(112), with [011] along [11-1], in 84.8 Å² and 164 atoms; the film is strained by −3.0% and −3.5% in the plane and +3.5% along its normal", "values": {"valence_offset_eV": -0.35, "conduction_offset_eV": -0.74, "work_of_separation_J_per_m2": 1.32, "shortest_distance_across_A": 2.42, "interface_dipole_eV": -0.42, "alignment": "staggered (type II), with the lower conduction edge in HgCdTe₂ and the higher valence edge in Si₃Ge"}, "standard_errors": {"valence_offset_eV": 0.2, "conduction_offset_eV": 0.2, "interface_dipole_eV": 0.2}, "definitions": {"valence_offset_eV": "The film's valence edge less the substrate's.", "conduction_offset_eV": "The film's conduction edge less the substrate's.", "work_of_separation_J_per_m2": "The energy to part the interface into two relaxed slabs, with the film still strained.", "shortest_distance_across_A": "The shortest distance between an atom of the substrate and one of the film.", "interface_dipole_eV": "How far joining raises the film's levels against the substrate's, from where a common vacuum level puts them.", "standard_errors": "Rough allowances for tied endings, a field in a slab, charge in r²SCAN's bands or a semimetal's gap on the k-mesh. They aren't statistical, and leave out the method's own error."}, "search": ["the learned potential PET-MAD, with D3's dispersion, relaxed 64 placings of 2 pairs of endings, and has a work of separation of 1.30 J/m² for this one", "Si₃Ge ends, before relaxing and in one cell of its face, in Si₃Ge, Si₃Ge at 2.0 Å", "HgCdTe₂ ends, before relaxing and in one cell of its face, in HgTe, CdTe at 2.3 Å", "Si₃Ge's indices are on its ordered cell's axes, and its (112) is the (110) face of its parent diamond structure", "HgCdTe₂'s indices are on its ordered cell's axes, and its (100) is the (110) face of its parent zincblende", "the far face of Si₃Ge, away from the interface, is capped with hydrogen, which the count of atoms includes"], "other_endings": ["in the same DFT with HgCdTe₂ ending in CdTe, HgTe at 2.3 Å, which ranks 0.20 J/m² behind: valence offset −0.71 eV, conduction offset −1.11 eV, dipole −0.91 eV and work of separation 1.12 J/m², with a bare ionisation energy of 5.03 eV for HgCdTe₂ and Cd–Si nearest across (its joined cell's furthest atom, of Cd, moved 1.39 Å; less sure, for charge in r²SCAN's own bands, states deep in a bare slab's gap, a rearranged joined cell and the start of a reaction or of mixing)"], "bonding": "shortest distance across 2.42 Å (Hg–Si, the film's atom first); contacts within 1.17 times their covalent radii and 0.7 Å of both atoms' shortest: Hg–Si 3.5 per nm² at 2.42–2.51 Å, Te–Si 3.5 per nm² at 2.51–2.65 Å, Hg–Ge 1.2 per nm² at 2.60 Å, Te–Ge 1.2 per nm² at 2.67 Å", "structure": {"cell_A": [[0.0, 7.754, 0.0], [-10.941, 0.0, 0.0], [0.0, 0.0, 60.48]], "symbols": "Si Ge Si Si Si Ge Si Si Si Ge Si Si Si Ge Si Si Si Ge Si Si Si Ge Si Si Si Ge Si Si Si Ge Si Si Si Ge Si Si Si Ge Si Si Si Ge Si Si Si Ge Si Si H H H H Si Ge Si Si Si Ge Si Si Si Ge Si Si Si Ge Si Si Si Ge Si Si Si Ge Si Si Si Ge Si Si Si Ge Si Si Si Ge Si Si Si Ge Si Si Si Ge Si Si Si Ge Si Si H H H H Cd Te Hg Te Cd Te Hg Te Cd Te Hg Te Cd Te Hg Te Cd Te Hg Te Cd Te Hg Te Cd Te Hg Te Cd Te Hg Te Cd Te Hg Te Cd Te Hg Te Cd Te Hg Te Cd Te Hg Te Cd Te Hg Te Cd Te Hg Te Cd Te Hg Te", "substrate_atoms": 104, "positions_from_the_learned_potential_A": [[-4.06, 3.8, 8.2], [-2.75, 5.78, 8.22], [-2.75, 1.87, 8.23], [-4.12, 7.72, 8.24], [-1.36, 1.85, 10.12], [-5.46, 3.82, 10.13], [-5.47, 7.69, 10.15], [-1.37, 5.77, 10.15], [-4.1, 7.66, 12.05], [-2.74, 1.87, 12.07], [-2.73, 5.75, 12.08], [-4.1, 3.84, 12.09], [-1.37, 5.72, 13.99], [-5.47, 7.68, 14.01], [-5.47, 3.8, 14.01], [-1.37, 1.89, 14.03], [-4.1, 3.79, 15.93], [-2.74, 5.75, 15.95], [-2.74, 1.88, 15.95], [-4.1, 7.71, 15.97], [-1.37, 1.86, 17.87], [-5.47, 3.82, 17.89], [-5.47, 7.7, 17.89], [-1.37, 5.78, 17.9], [-4.1, 7.69, 19.8], [-2.74, 1.89, 19.82], [-2.74, 5.77, 19.82], [-4.1, 3.85, 19.84], [-1.37, 5.76, 21.74], [-5.47, 7.72, 21.76], [-5.47, 3.84, 21.76], [-1.37, 1.92, 21.78], [-4.1, 3.83, 23.68], [-2.74, 5.79, 23.7], [-2.74, 1.91, 23.7], [-4.1, 7.75, 23.72], [-1.43, 1.85, 25.65], [-5.42, 3.86, 25.67], [-5.4, 7.74, 25.7], [-1.41, 5.8, 25.68], [-4.08, 7.68, 27.72], [-2.68, 1.93, 27.73], [-2.69, 5.8, 27.66], [-4.08, 3.87, 27.68], [-1.21, 5.97, 29.51], [-5.74, 7.5, 29.56], [-5.67, 3.7, 29.41], [-1.07, 2.08, 29.57], [-4.94, 3.8, 6.99], [-1.85, 5.8, 6.98], [-1.89, 1.84, 7.01], [-4.99, 7.72, 7.02], [-9.53, 3.8, 8.2], [-8.22, 5.78, 8.22], [-8.22, 1.87, 8.23], [-9.59, 7.72, 8.24], [-6.83, 1.85, 10.12], [-10.94, 3.82, 10.13], [-0.0, 7.69, 10.15], [-6.84, 5.77, 10.15], [-9.57, 7.66, 12.05], [-8.21, 1.87, 12.07], [-8.2, 5.75, 12.08], [-9.57, 3.84, 12.09], [-6.84, 5.72, 13.99], [0.0, 7.68, 14.01], [0.0, 3.8, 14.01], [-6.84, 1.89, 14.03], [-9.57, 3.79, 15.93], [-8.21, 5.75, 15.95], [-8.21, 1.88, 15.95], [-9.57, 7.71, 15.97], [-6.84, 1.86, 17.87], [0.0, 3.82, 17.89], [0.0, 7.7, 17.89], [-6.84, 5.78, 17.9], [-9.57, 7.69, 19.8], [-8.21, 1.89, 19.82], [-8.21, 5.77, 19.82], [-9.57, 3.85, 19.84], [-6.84, 5.76, 21.74], [0.0, 7.72, 21.76], [0.0, 3.84, 21.76], [-6.84, 1.92, 21.78], [-9.57, 3.83, 23.68], [-8.21, 5.79, 23.7], [-8.21, 1.91, 23.7], [-9.57, 7.75, 23.72], [-6.78, 1.9, 25.58], [-0.07, 3.81, 25.6], [-0.06, 7.71, 25.59], [-6.77, 5.82, 25.63], [-9.6, 7.71, 27.44], [-8.21, 1.87, 27.46], [-8.3, 5.77, 27.38], [-9.57, 3.85, 27.48], [-7.13, 5.52, 29.35], [-10.66, 0.11, 29.54], [-10.77, 4.1, 29.48], [-6.99, 1.77, 29.49], [-10.41, 3.8, 6.99], [-7.32, 5.8, 6.98], [-7.36, 1.84, 7.01], [-10.46, 7.72, 7.02], [-9.72, 6.2, 52.63], [-8.69, 0.87, 53.5], [-9.37, 1.82, 50.97], [-8.56, 4.54, 50.78], [-9.45, 5.82, 48.47], [-8.59, 0.72, 48.47], [-9.46, 1.93, 46.09], [-8.61, 4.6, 46.08], [-9.45, 5.82, 43.7], [-8.59, 0.72, 43.7], [-9.46, 1.93, 41.32], [-8.61, 4.6, 41.31], [-9.45, 5.82, 38.93], [-8.59, 0.72, 38.93], [-9.46, 1.93, 36.55], [-8.61, 4.6, 36.54], [-9.42, 5.94, 34.17], [-8.69, 0.87, 33.96], [-8.77, 1.07, 31.14], [-8.87, 4.72, 31.19], [-2.42, 3.62, 52.63], [-1.4, 6.04, 53.5], [-2.07, 6.99, 50.97], [-1.26, 1.96, 50.78], [-2.15, 3.24, 48.47], [-1.29, 5.89, 48.47], [-2.17, 7.1, 46.09], [-1.32, 2.02, 46.08], [-2.15, 3.24, 43.7], [-1.29, 5.89, 43.7], [-2.17, 7.1, 41.32], [-1.32, 2.02, 41.31], [-2.15, 3.24, 38.93], [-1.29, 5.89, 38.93], [-2.17, 7.1, 36.55], [-1.32, 2.02, 36.54], [-1.82, 3.21, 34.1], [-1.27, 5.91, 34.12], [-2.43, 6.43, 31.58], [-2.32, 1.82, 31.71], [-6.07, 1.03, 52.63], [-5.05, 3.45, 53.5], [-5.72, 4.4, 50.97], [-4.91, 7.13, 50.78], [-5.8, 0.65, 48.47], [-4.94, 3.3, 48.47], [-5.81, 4.52, 46.09], [-4.97, 7.19, 46.08], [-5.8, 0.65, 43.7], [-4.94, 3.3, 43.7], [-5.81, 4.52, 41.32], [-4.97, 7.19, 41.31], [-5.8, 0.65, 38.93], [-4.94, 3.3, 38.93], [-5.81, 4.52, 36.55], [-4.97, 7.19, 36.54], [-5.92, 0.71, 34.25], [-4.71, 3.2, 34.37], [-4.91, 3.68, 31.71], [-5.18, 6.83, 32.06]], "relaxed_positions_A": [[-4.06, 3.8, 8.2], [-2.75, 5.78, 8.22], [-2.75, 1.87, 8.23], [-4.12, 7.72, 8.24], [-1.36, 1.85, 10.12], [-5.46, 3.82, 10.13], [-5.47, 7.69, 10.15], [-1.37, 5.77, 10.15], [-4.1, 7.66, 12.05], [-2.74, 1.87, 12.07], [-2.73, 5.75, 12.08], [-4.1, 3.84, 12.09], [-1.37, 5.72, 13.99], [-5.47, 7.68, 14.01], [-5.47, 3.8, 14.01], [-1.37, 1.89, 14.03], [-4.1, 3.79, 15.93], [-2.74, 5.75, 15.95], [-2.74, 1.88, 15.95], [-4.1, 7.71, 15.97], [-1.37, 1.86, 17.87], [-5.47, 3.82, 17.89], [-5.47, 7.7, 17.89], [-1.37, 5.78, 17.9], [-4.1, 7.69, 19.8], [-2.74, 1.89, 19.82], [-2.74, 5.77, 19.82], [-4.1, 3.85, 19.84], [-1.37, 5.76, 21.74], [-5.47, 7.72, 21.76], [-5.47, 3.84, 21.76], [-1.37, 1.92, 21.78], [-4.1, 3.83, 23.68], [-2.74, 5.79, 23.7], [-2.74, 1.91, 23.7], [-4.1, 7.75, 23.72], [-1.44, 1.86, 25.66], [-5.42, 3.85, 25.66], [-5.41, 7.75, 25.71], [-1.4, 5.79, 25.67], [-4.09, 7.67, 27.73], [-2.69, 1.93, 27.74], [-2.69, 5.79, 27.65], [-4.09, 3.87, 27.67], [-1.25, 5.94, 29.53], [-5.74, 7.52, 29.57], [-5.66, 3.72, 29.42], [-1.06, 2.07, 29.56], [-4.94, 3.8, 6.99], [-1.85, 5.8, 6.98], [-1.89, 1.84, 7.01], [-4.99, 7.72, 7.02], [-9.53, 3.8, 8.2], [-8.22, 5.78, 8.22], [-8.22, 1.87, 8.23], [-9.59, 7.72, 8.24], [-6.83, 1.85, 10.12], [-10.94, 3.82, 10.13], [-0.0, 7.69, 10.15], [-6.84, 5.77, 10.15], [-9.57, 7.66, 12.05], [-8.21, 1.87, 12.07], [-8.2, 5.75, 12.08], [-9.57, 3.84, 12.09], [-6.84, 5.72, 13.99], [0.0, 7.68, 14.01], [0.0, 3.8, 14.01], [-6.84, 1.89, 14.03], [-9.57, 3.79, 15.93], [-8.21, 5.75, 15.95], [-8.21, 1.88, 15.95], [-9.57, 7.71, 15.97], [-6.84, 1.86, 17.87], [0.0, 3.82, 17.89], [0.0, 7.7, 17.89], [-6.84, 5.78, 17.9], [-9.57, 7.69, 19.8], [-8.21, 1.89, 19.82], [-8.21, 5.77, 19.82], [-9.57, 3.85, 19.84], [-6.84, 5.76, 21.74], [0.0, 7.72, 21.76], [0.0, 3.84, 21.76], [-6.84, 1.92, 21.78], [-9.57, 3.83, 23.68], [-8.21, 5.79, 23.7], [-8.21, 1.91, 23.7], [-9.57, 7.75, 23.72], [-6.8, 1.9, 25.6], [-0.07, 3.81, 25.61], [-0.05, 7.72, 25.6], [-6.77, 5.82, 25.62], [-9.61, 7.71, 27.47], [-8.2, 1.87, 27.49], [-8.29, 5.78, 27.39], [-9.56, 3.84, 27.48], [-7.12, 5.54, 29.37], [-10.72, 0.07, 29.56], [-10.76, 4.1, 29.49], [-6.98, 1.79, 29.54], [-10.41, 3.8, 6.99], [-7.32, 5.8, 6.98], [-7.36, 1.84, 7.01], [-10.46, 7.72, 7.02], [-9.7, 6.23, 52.61], [-8.67, 0.9, 53.48], [-9.34, 1.85, 50.95], [-8.53, 4.57, 50.75], [-9.42, 5.86, 48.44], [-8.56, 0.75, 48.44], [-9.44, 1.96, 46.06], [-8.59, 4.63, 46.05], [-9.42, 5.86, 43.67], [-8.56, 0.75, 43.67], [-9.44, 1.96, 41.29], [-8.59, 4.63, 41.28], [-9.42, 5.86, 38.9], [-8.56, 0.75, 38.9], [-9.44, 1.96, 36.52], [-8.59, 4.63, 36.51], [-9.37, 6.03, 34.14], [-8.67, 0.96, 33.96], [-8.82, 1.02, 31.06], [-8.85, 4.73, 31.2], [-2.4, 3.65, 52.61], [-1.38, 6.07, 53.48], [-2.05, 7.02, 50.95], [-1.24, 1.99, 50.75], [-2.13, 3.27, 48.44], [-1.27, 5.92, 48.44], [-2.14, 7.13, 46.06], [-1.3, 2.05, 46.05], [-2.13, 3.27, 43.67], [-1.27, 5.92, 43.67], [-2.14, 7.13, 41.29], [-1.3, 2.05, 41.28], [-2.13, 3.27, 38.9], [-1.27, 5.92, 38.9], [-2.14, 7.13, 36.52], [-1.3, 2.05, 36.51], [-1.75, 3.23, 34.03], [-1.22, 5.94, 34.13], [-2.49, 6.37, 31.58], [-2.34, 1.8, 31.71], [-6.05, 1.06, 52.61], [-5.02, 3.48, 53.48], [-5.7, 4.43, 50.95], [-4.89, 7.16, 50.75], [-5.78, 0.69, 48.44], [-4.92, 3.34, 48.44], [-5.79, 4.55, 46.06], [-4.94, 7.22, 46.05], [-5.78, 0.69, 43.67], [-4.92, 3.34, 43.67], [-5.79, 4.55, 41.29], [-4.94, 7.22, 41.28], [-5.78, 0.69, 38.9], [-4.92, 3.34, 38.9], [-5.79, 4.55, 36.52], [-4.94, 7.22, 36.51], [-5.9, 0.8, 34.23], [-4.64, 3.25, 34.4], [-4.92, 3.73, 31.73], [-5.2, 6.87, 32.09]], "largest_force_eV_per_A": 0.016}, "notes_on_the_results": {"warnings": ["Alone, the slab of Si₃Ge has states deep in its gap, as a face that isn't fully reconstructed does. Its bare levels, the dipole and the work may therefore be far from a real surface's, and so may the line-up where the crystals hardly bond.", "In r²SCAN's narrower gaps the two crystals' bands overlap, so charge that passes between them may make the offsets too small.", "The joined cell has rearranged, moving an atom of Hg in HgCdTe₂ by 1.3 Å, and another search could end elsewhere.", "The crystals have begun to react or mix, and the values include that. These atoms have lost at least half of their shortest bonds to their own crystal, and are bonded to the other: 1 Hg of HgCdTe₂ (from Te to Si) and 1 Te of HgCdTe₂ (from Hg to Si)."]}, "run_times": ["structure search with the learned potential PET-MAD and D3 (164 atoms): 438 s on 16 vCPUs (AMD EPYC).", "r²SCAN+rVV10 potentials and edges of a bulk crystal in our DFT code, 2 runs (4 atoms): 4 s each on 16 vCPUs (AMD EPYC).", "HSE06 band edges of a bulk crystal in our DFT code, 2 runs (4 atoms): 7 to 8 s each on 16 vCPUs (AMD EPYC).", "r²SCAN+rVV10 relaxation of a slab in our DFT code, 5 runs (60 to 164 atoms): 93 to 540 s each on 16 vCPUs (AMD EPYC, Intel Xeon).", "r²SCAN+rVV10 single point of a slab in our DFT code, 5 runs (60 to 164 atoms): 64 to 556 s each on 16 vCPUs (AMD EPYC, Intel Xeon)."]}